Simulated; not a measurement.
{"series": "On LiF(100), one Li atom takes one PMe₃ after another", "what_changes": "their number", "about": "These values are gathered from the members' own records, and the series may have further members that aren't given here. A pair of members is compared in the methods that have both. The methods disagree on it if two put it in opposite orders, each by more than any stated margin, and it's otherwise too close to tell if one is within that margin. Signs are counted likewise. A percentage is null where the mean size is within the margin. Agreement between methods doesn't show that they're right.", "quantities": [{"quantity": "the energy of the whole removal from this site, in eV", "methods_and_checks": ["A model of a step in thermal atomic layer etching. Materials and reagents are varied systematically, so this pair needn't be a known or workable etch. Each value is the energy of its equation's right side less the left, so a large positive one is a very unfavourable step. What isn't in square brackets is a gas. Each gas is the one written molecule, though some would condense or form dimers, as those of Al and Ga do strongly. Plane-wave PAW DFT, with no zero-point terms. Learned potentials proposed the structures, r²SCAN+rVV10 converged them, and any other method is a single point on those. RPBE has no dispersion term, so can put a state that dispersion binds, as it does a large adsorbed molecule, far too high. This sort of step hasn't been checked against measurements on surfaces. With two or more ligands on the atom, one search alone can miss a far lower form. "], "members": [{"member": "1", "note": "[surface] + PMe₃ → [vacancy] + LiF(PMe₃).", "r²SCAN+rVV10": 3.5, "HSE06-D3(BJ)": 3.46, "rev-vdW-DF2": 3.12, "RPBE": 2.57, "ωB97M-V": 3.4}, {"member": "2", "note": "[surface] + 2 PMe₃ → [vacancy] + LiF(PMe₃)₂.", "r²SCAN+rVV10": 2.75, "HSE06-D3(BJ)": 2.79, "rev-vdW-DF2": 2.53, "RPBE": 2.25, "ωB97M-V": 2.75}], "agreement": {"margin": 0.03, "all methods but RPBE": {"on_each_member's_sign": {"agree": 2, "disagree": 0}, "on_each_pair's_order": {"agree": 1, "disagree": 0}}, "all methods": {"on_each_member's_sign": {"agree": 2, "disagree": 0}, "on_each_pair's_order": {"agree": 1, "disagree": 0}}, "HSE06-D3(BJ) against r²SCAN+rVV10": {"on_each_member's_sign": {"agree": 2, "disagree": 0}, "on_each_pair's_order": {"agree": 1, "disagree": 0}, "mean_difference": 0.0, "mean_absolute_difference_as_percent_of_the_mean_size": 1.3, "mean_absolute_difference_in_changes_between_members_as_percent_of_their_mean_size": 10.7}, "rev-vdW-DF2 against r²SCAN+rVV10": {"on_each_member's_sign": {"agree": 2, "disagree": 0}, "on_each_pair's_order": {"agree": 1, "disagree": 0}, "mean_difference": -0.3, "mean_absolute_difference_as_percent_of_the_mean_size": 9.6, "mean_absolute_difference_in_changes_between_members_as_percent_of_their_mean_size": 21.3}, "ωB97M-V against r²SCAN+rVV10": {"on_each_member's_sign": {"agree": 2, "disagree": 0}, "on_each_pair's_order": {"agree": 1, "disagree": 0}, "mean_difference": -0.05, "mean_absolute_difference_as_percent_of_the_mean_size": 1.6, "mean_absolute_difference_in_changes_between_members_as_percent_of_their_mean_size": 13.3}, "RPBE against r²SCAN+rVV10": {"on_each_member's_sign": {"agree": 2, "disagree": 0}, "on_each_pair's_order": {"agree": 1, "disagree": 0}, "mean_difference": -0.715, "mean_absolute_difference_as_percent_of_the_mean_size": 22.9, "mean_absolute_difference_in_changes_between_members_as_percent_of_their_mean_size": 57.3}}}, {"quantity": "the energy of the whole removal from the bulk crystal, in eV", "methods_and_checks": ["A model of a step in thermal atomic layer etching. Materials and reagents are varied systematically, so this pair needn't be a known or workable etch. Each value is the energy of its equation's right side less the left, so a large positive one is a very unfavourable step. What isn't in square brackets is a gas. Each gas is the one written molecule, though some would condense or form dimers, as those of Al and Ga do strongly. Plane-wave PAW DFT, with no zero-point terms. Learned potentials proposed the structures, r²SCAN+rVV10 converged them, and any other method is a single point on those. RPBE has no dispersion term, so can put a state that dispersion binds, as it does a large adsorbed molecule, far too high. This sort of step hasn't been checked against measurements on surfaces. With two or more ligands on the atom, one search alone can miss a far lower form. "], "members": [{"member": "1", "note": "[Li's share of the crystal] + PMe₃ → LiF(PMe₃).", "r²SCAN+rVV10": 2.34, "HSE06-D3(BJ)": 2.36, "rev-vdW-DF2": 2.06, "RPBE": 1.66, "ωB97M-V": 2.26}, {"member": "2", "note": "[Li's share of the crystal] + 2 PMe₃ → LiF(PMe₃)₂.", "r²SCAN+rVV10": 1.59, "HSE06-D3(BJ)": 1.69, "rev-vdW-DF2": 1.47, "RPBE": 1.33, "ωB97M-V": 1.61}], "agreement": {"margin": 0.03, "all methods but RPBE": {"on_each_member's_sign": {"agree": 2, "disagree": 0}, "on_each_pair's_order": {"agree": 1, "disagree": 0}}, "all methods": {"on_each_member's_sign": {"agree": 2, "disagree": 0}, "on_each_pair's_order": {"agree": 1, "disagree": 0}}, "HSE06-D3(BJ) against r²SCAN+rVV10": {"on_each_member's_sign": {"agree": 2, "disagree": 0}, "on_each_pair's_order": {"agree": 1, "disagree": 0}, "mean_difference": 0.06, "mean_absolute_difference_as_percent_of_the_mean_size": 3.1, "mean_absolute_difference_in_changes_between_members_as_percent_of_their_mean_size": 10.7}, "rev-vdW-DF2 against r²SCAN+rVV10": {"on_each_member's_sign": {"agree": 2, "disagree": 0}, "on_each_pair's_order": {"agree": 1, "disagree": 0}, "mean_difference": -0.2, "mean_absolute_difference_as_percent_of_the_mean_size": 10.2, "mean_absolute_difference_in_changes_between_members_as_percent_of_their_mean_size": 21.3}, "ωB97M-V against r²SCAN+rVV10": {"on_each_member's_sign": {"agree": 2, "disagree": 0}, "on_each_pair's_order": {"agree": 1, "disagree": 0}, "mean_difference": -0.03, "mean_absolute_difference_as_percent_of_the_mean_size": 2.5, "mean_absolute_difference_in_changes_between_members_as_percent_of_their_mean_size": 13.3}, "RPBE against r²SCAN+rVV10": {"on_each_member's_sign": {"agree": 2, "disagree": 0}, "on_each_pair's_order": {"agree": 1, "disagree": 0}, "mean_difference": -0.47, "mean_absolute_difference_as_percent_of_the_mean_size": 23.9, "mean_absolute_difference_in_changes_between_members_as_percent_of_their_mean_size": 56.0}}}]}